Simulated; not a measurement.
{"formula": "Fr6SnBr8", "space_group": "R-3", "property": "orbital make-up of the electronic states", "method": {"name": "r²SCAN+rVV10, with Löwdin's projections of the states", "program": "our DFT code", "known_error": "In our tests on 61 crystals, our DFT code and VASP agreed within 0.05 eV on a centre and 1 point on a share nine times in ten, but another choice of orbitals often changes a share by 10 to 60% of itself, and typically moves a centre by 0.1 eV, or by 0.3 for an early metal's d and 0.7 for a metal's p."}, "notes": ["Our DFT code projects the states on free atoms' orbitals, made orthogonal by Löwdin's method, and our own script averages over energy, so counts and shares are approximate.", "A shell's centre is the mean energy of the middle 80% of its filled states, over all its element's atoms, and its marks are the means around their 10% and 90% points. Its count includes its share of the bonds, so a formally empty shell has one too.", "Energies are from the valence-band top, and states are counted down to −17 eV. A shell may have gaps between its marks, so its centre is a mean and needn't be a level. Weight in a distant band can pull a mark far out, and the centre too.", "The shares of the highest filled and the lowest empty state are means over any states that are degenerate with them. Those within 0.3 eV can differ, since a flatter band nearby can outweigh that state.", "The rest of the states lies in shells that aren't named, such as most elements' outer s, or in no orbital, as between the atoms. At the lowest empty state it is so large that the named shells are a poor description. Most metals' empty p shells aren't projected on, so their neighbours' counts and shares take in part of that weight.", "These states are calculated without spin–orbit coupling, which would split Br 4p and Sn 5p.", "The remaining notes are on the crystal's structure and ground state.", "Nearly all the compounds of Fr from which the hull is built are copies of like elements' compounds, so a missing competing phase is likelier than usual.", "The gap of a halide in r²SCAN+rVV10 is typically 25 to 35% too narrow, by our tests."], "values": {"filled_shells": {"Sn 5s": {"electrons_per_atom": 2.0, "centre_eV": -4.66, "lower_mark_eV": -6.8, "upper_mark_eV": 0.0}, "Sn 5p": {"electrons_per_atom": 1.4, "centre_eV": null, "lower_mark_eV": null, "upper_mark_eV": -2.6}, "Br 4p": {"electrons_per_atom": 5.7, "centre_eV": -1.53, "lower_mark_eV": -2.7, "upper_mark_eV": -1.0}}, "shares_within_0.3_eV_of_the_valence_band_top_percent": {"Br 4p": 69, "Sn 5s": 27, "the rest": 4}, "shares_within_0.3_eV_of_the_conduction_band_bottom_percent": {"Sn 5p": 55, "Br 4p": 15, "the rest": 31}, "shares_of_the_highest_filled_state_percent": {"Br 4p": 70, "Sn 5s": 26, "the rest": 4}, "shares_of_the_lowest_empty_state_percent": {"Sn 5p": 21, "Br 4p": 8, "Sn 5s": 2, "the rest": 69}}, "structure": {"cell": {"a": 10.499, "c": 21.114}, "sites": [["Fr", "18f", 0.0181, 0.4092, 0.9169], ["Sn", "3a", 0, 0, 0], ["Br", "6c", 0, 0, 0.3455], ["Br", "18f", 0.0084, 0.2413, 0.0794]], "relaxed_in": "r²SCAN+rVV10", "starting_structure": "a guess, made by putting other elements into another crystal's structure, with its cell estimated from like compounds, by learned potentials and a fit to DFT's volumes"}, "ground_state": {"method": "r²SCAN+rVV10", "program": "our DFT code", "energy_above_hull_meV_per_atom": 41, "magnetic_order": "none"}, "notes_on_the_results": {"notes": ["Part of Sn 5p lies far down, among the s bands, which pull its lower mark down to −13.6 eV, and can pull its centre too, which comes out at −3.78 eV, so neither is given as a value."]}, "run_times": {"this_property": ["Our DFT code, r²SCAN+rVV10 single point with density of states (15 atoms, 3×3×3 k-mesh, 7×7×7 k-mesh for the density of states): 54 s on 16 vCPUs (Intel Xeon)."]}}